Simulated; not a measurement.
{"series": "Adsorption of compounds of W on a free monolayer of MoS₂, with one top S in 16 missing", "what_changes": "the ligands", "about": "These values are gathered from the members' own records, and the series may have further members that aren't given here. A pair of members is compared in the methods that have both. The methods disagree on it if two put it in opposite orders, each by more than any stated margin, and it's otherwise too close to tell if one is within that margin. Signs are counted likewise. A percentage is null where the mean size is within the margin. Agreement between methods doesn't show that they're right.", "quantities": [{"quantity": "adsorption energy, in eV", "methods_and_checks": ["Plane-wave PAW DFT, with one adsorbate in a periodic slab's cell. A learned potential proposed the poses, r²SCAN+rVV10 relaxed the best, and the other functionals took its lowest structure, which they relaxed again on metals and left as it was elsewhere, so another form may be lower in them. Each value is for the lowest structure found in which the adsorbate stays whole, counted from the clean slab and the free adsorbate, and is negative for binding. A member that reacted in every start, or in effect in its lowest structure, is missing. Reactions weren't searched for and no barrier was calculated, so a member with no remark on a lower product may be only metastable too. Members can also differ in their cell, as each one's coverage shows, and unlike surfaces in their slab's thickness and in how fully they're ended."], "members": [{"member": "WCl5", "note": "0.7 per nm²; W partly bonded to the surface's S at 3.14 Å; the search also met a lower product of a reaction, at -0.78 eV in r²SCAN+rVV10; its class is unchecked against measurements", "r²SCAN+rVV10": -0.58, "rev-vdW-DF2": -0.55, "RPBE-D3": -0.67, "HSE06-D3": -1.05, "ωB97M-V": -0.69}, {"member": "WF6", "note": "0.7 per nm²; no bond to the surface; its class is unchecked against measurements", "r²SCAN+rVV10": -0.33, "rev-vdW-DF2": -0.27, "RPBE-D3": -0.38, "HSE06-D3": -0.51, "ωB97M-V": -0.35}, {"member": "W(CO)6", "note": "0.7 per nm²; no bond to the surface; the search also met a lower product of a reaction, at -0.85 eV in r²SCAN+rVV10; its class is unchecked against measurements", "r²SCAN+rVV10": -0.47, "rev-vdW-DF2": -0.4, "RPBE-D3": -0.52, "HSE06-D3": -0.71, "ωB97M-V": -0.55}, {"member": "W(NtBu)2(NMe2)2", "note": "0.7 per nm²; no bond to the surface; its class is unchecked against measurements; its own record has a doubt", "r²SCAN+rVV10": -0.9, "rev-vdW-DF2": -0.85, "RPBE-D3": -1.01, "HSE06-D3": -1.28}], "agreement": {"margin": 0.05, "all methods": {"on_each_member's_sign": {"agree": 4, "disagree": 0}, "on_each_pair's_order": {"agree": 6, "disagree": 0}}, "rev-vdW-DF2 against r²SCAN+rVV10": {"on_each_member's_sign": {"agree": 4, "disagree": 0}, "on_each_pair's_order": {"agree": 6, "disagree": 0}, "mean_difference": 0.0525, "mean_absolute_difference_as_percent_of_the_mean_size": 9.2, "mean_absolute_difference_in_changes_between_members_as_percent_of_their_mean_size": 7.1}, "RPBE-D3 against r²SCAN+rVV10": {"on_each_member's_sign": {"agree": 4, "disagree": 0}, "on_each_pair's_order": {"agree": 6, "disagree": 0}, "mean_difference": -0.075, "mean_absolute_difference_as_percent_of_the_mean_size": 13.2, "mean_absolute_difference_in_changes_between_members_as_percent_of_their_mean_size": 12.1}, "HSE06-D3 against r²SCAN+rVV10": {"on_each_member's_sign": {"agree": 4, "disagree": 0}, "on_each_pair's_order": {"agree": 6, "disagree": 0}, "mean_difference": -0.318, "mean_absolute_difference_as_percent_of_the_mean_size": 55.7, "mean_absolute_difference_in_changes_between_members_as_percent_of_their_mean_size": 55.5}, "ωB97M-V against r²SCAN+rVV10": {"on_each_member's_sign": {"agree": 3, "disagree": 0}, "on_each_pair's_order": {"agree": 3, "disagree": 0}, "mean_difference": -0.07, "mean_absolute_difference_as_percent_of_the_mean_size": 15.2, "mean_absolute_difference_in_changes_between_members_as_percent_of_their_mean_size": 36.0}}}]}